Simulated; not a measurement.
{"property": "how strain changes a point defect's energies", "host": "rutile GeO2", "formula": "GeO2", "defect": "Al on a site of Ge paired with Si on a site of Ge", "symbol": "Al_Ge–Si_Ge", "method": "Plane-wave PAW DFT, in a supercell of 144 sites with one k-point away from Γ, Gaussian smearing of 0.01 eV and no symmetry, at 0 K and without vibrations, dispersion or spin–orbit coupling. Each charge starts from its own lowest site, structure and spin, which a search of many sites, rebonded shapes and random moves had found in r²SCAN and HSE06, without strain and with an older build. HSE06 relaxed the atoms to 0.005 eV/Å without strain, and to 0.01 at each strain of the series. DD-r²SCAN, r²SCAN and HSEsol each moved the atoms again, without strain. Each method has its own lattice and elastic constants, and its cutoff's middle is 510 eV in HSE06, 570 eV in DD-r²SCAN, 570 eV in r²SCAN and 570 eV in HSEsol. DD-r²SCAN is a dielectric-dependent global hybrid on r²SCAN, whose 24.9% of exact exchange is the inverse of r²SCAN's optical permittivity. G₀W₀ gives only the slope of the host's gap, on r²SCAN's orbitals and lattice and among 4×4×4 k-points, and warned that its gap or screening isn't converged. Each relaxed cell was searched for lower electronic states, with an open shell's net spin held. A strained one starts from the unstrained structure and magnetic order, so another form may come lower under strain. Dipoles come from the stress less the perfect supercell's, averaged over the defect's own symmetry. Charged formation energies have Kumagai and Oba's correction, with r²SCAN's static permittivity and its slope in the strain. Their dipoles take the band edge's own slope, in place of the program's estimated offset.", "known_error": "Against measurements, and as a share of their mean size, HSE06 missed the volumes of 12 dopants in Si, Ge, GaAs and diamond by 20% on average, the pressure shifts of 16 levels in Si, Ge, GaAs and InP by 19%, and the traceless dipoles of 6 defects in Si and diamond by 26%, with every clear sign right. Most of those levels' shifts are largely the band's own. No other host was checked, and so no oxide or nitride.", "definitions": "Strain and stress are positive in tension. The conventional cell's a lies along x and its b in the plane of x and y, and tensors are listed as xx, yy, zz, yz, xz and xy. The elastic dipole is minus the formation energy's slope in the strain, with the atoms' chemical potentials fixed. The relaxation volume is that energy's slope in the pressure, where 1 Å³ is 6.24 meV/GPa. It's the crystal's change of volume at a fixed number of sites. An atom's listed neighbours are only its nearest, and may leave out bonds that are over about a tenth longer. A charged defect's values depend on where its electrons go, and have the Fermi level tied to the valence band's top unless they name the conduction band. Where a strain splits either edge, dipoles and slopes take its mean, while the series takes the highest valence state and the lowest conduction one. Under biaxial strain the crystal is a film on the named plane with a free face, and under uniaxial stress a bar along the named direction with free sides, both by linear elasticity. The values hold only for the printed form and its copies under the host's symmetry. Any form on an unlike site or along an unlike bond wasn't strained, though it can lie close in energy and have slopes of the other sign.", "notes": ["All the methods share a supercell and k-point that needn't have the host's symmetry. Where an unpaired electron has nearly equal orbitals to choose from, that can pick one or turn the dipole.", "r²SCAN has no value for the charge 0, since its spin was shared out differently."], "host_crystal": {"space_group": "P4_2/mnm", "a_b_c_Å": {"HSE06": [4.408, 4.408, 2.861], "DD-r²SCAN": [4.369, 4.369, 2.844], "r²SCAN": [4.412, 4.412, 2.87], "HSEsol": [4.372, 4.372, 2.849]}, "volume_per_atom_Å3": {"HSE06": 9.27, "DD-r²SCAN": 9.05, "r²SCAN": 9.31, "HSEsol": 9.08}, "bulk_modulus_GPa": {"HSE06": 244, "DD-r²SCAN": 274, "r²SCAN": 241, "HSEsol": 263}, "elastic_constants_in_HSE06_GPa": {"C11": 330, "C12": 179, "C13": 183, "C33": 603, "C44": 158, "C66": 261}, "band_gap_eV": {"HSE06": 3.85, "DD-r²SCAN": 5.43, "r²SCAN": 2.5, "HSEsol": 4.06}, "gap_under_pressure_meV_per_GPa": {"HSE06": 52.8, "DD-r²SCAN": 52.1, "r²SCAN": 51.4, "HSEsol": 51.9, "G₀W₀": 64.3}, "dipole_to_add_per_unit_charge_for_the_conduction_band_in_HSE06_eV": [11.6, 11.6, 20.1, 0.0, 0.0, 0.0]}, "states": [{"charge": 0, "net_spin_μB": 1, "structure_in_HSE06": {"point_group_within_0.04_Å": "m", "in_words": "One Si has 5 O at 1.75 to 1.78 Å and 1 O at 1.95 Å, and lies on a site of Ge, which in the perfect crystal has 6 neighbours at a mean 1.89 Å. One Al has 6 O at 1.83 to 2.01 Å, and lies on a site of Ge, which in the perfect crystal has 6 neighbours at a mean 1.88 Å. The largest moments, in μB, are 0.75 on O.", "nearest_atoms_Å": ["Al -1.17 -1.17 -0.74", "Si 1.17 1.17 0.74", "O 2.41 2.41 0.74", "O 1.90 0.25 -0.59", "O 0.25 1.90 -0.59", "O 1.90 0.25 2.08", "O 0.25 1.90 2.08", "O -2.00 -2.00 -2.15", "O -1.97 -1.97 0.75", "O -0.28 -0.28 -2.12", "O -2.46 0.23 -0.67", "O 0.23 -2.46 -0.67", "O -0.21 -0.21 0.73"]}, "Bader_charges_and_volumes_in_HSE06": "Si +3.32 e and 2.6 Å³; Al +2.60 e and 3.1 Å³; the perfect host's Ge +2.64 e and 5.9 Å³; the perfect host's O -1.32 e and 11.0 Å³", "elastic_dipole_eV": {"HSE06": [-5.4, -5.4, -9.7, -0.4, -0.4, 1.3], "DD-r²SCAN": [-5.0, -5.0, -9.4, -0.4, -0.4, 2.2], "HSEsol": [-5.7, -5.7, -9.9, -0.3, -0.3, 0.8]}, "relaxation_volume_Å3": {"HSE06": -4.0, "DD-r²SCAN": -3.4, "HSEsol": -3.9}, "slopes_of_the_formation_energy": {"meV_per_%_of_biaxial_strain": {"(0 0 1)": {"HSE06": 50, "DD-r²SCAN": 43, "HSEsol": 53}}, "meV_per_%_of_strain_under_uniaxial_stress": {"[1 0 0]": {"HSE06": 14, "DD-r²SCAN": 11, "HSEsol": 14}}}}, {"charge": -1, "net_spin_μB": 0, "structure_in_HSE06": {"point_group_within_0.1_Å": "mm2", "in_words": "One Si has 6 O at 1.76 to 1.86 Å, and lies on a site of Ge, which in the perfect crystal has 6 neighbours at a mean 1.89 Å. One Al has 6 O at 1.89 to 1.92 Å, and lies on a site of Ge, which in the perfect crystal has 6 neighbours at a mean 1.89 Å.", "nearest_atoms_Å": ["Al 0.00 0.00 -1.40", "Si 0.00 0.00 1.40", "O 0.83 -0.83 0.09", "O -0.83 0.83 0.09", "O 0.83 -0.83 2.78", "O -0.83 0.83 2.78", "O -1.31 -1.31 1.43", "O 1.31 1.31 1.43", "O -0.86 0.86 -2.85", "O 0.86 -0.86 -2.85", "O -1.36 -1.36 -1.43", "O 1.36 1.36 -1.43"]}, "Bader_charges_and_volumes_in_HSE06": "Si +3.31 e and 2.7 Å³; Al +2.60 e and 3.2 Å³", "elastic_dipole_eV": {"HSE06": [-6.7, -6.7, -10.8, 0.0, 0.0, 1.4], "DD-r²SCAN": [-6.6, -6.6, -10.9, 0.0, 0.0, 1.4], "r²SCAN": [-6.7, -6.7, -10.7, 0.0, 0.0, 1.4], "HSEsol": [-6.7, -6.7, -10.9, 0.0, 0.0, 1.4]}, "relaxation_volume_Å3": {"HSE06": -4.8, "DD-r²SCAN": -4.3, "r²SCAN": -4.9, "HSEsol": -4.5}, "relaxation_volume_with_the_Fermi_level_at_the_conduction_band_Å3": {"HSE06": -13.2, "DD-r²SCAN": -12.7, "r²SCAN": -13.1, "HSEsol": -12.8}, "slopes_of_the_formation_energy": {"meV_per_%_of_biaxial_strain": {"(0 0 1)": {"HSE06": 68, "DD-r²SCAN": 66, "r²SCAN": 68, "HSEsol": 67}}, "meV_per_%_of_strain_under_uniaxial_stress": {"[1 0 0]": {"HSE06": 19, "DD-r²SCAN": 17, "r²SCAN": 18, "HSEsol": 17}}}}], "levels": [{"transition": "(0/-1)", "notes": ["These charges' lowest forms are different centres, on unlike sites, along unlike axes or with their parts exchanged. So this level and its shifts hold only if the defect can move from one to the other."], "above_the_valence_band_eV": {"HSE06": 0.39, "DD-r²SCAN": 1.02, "HSEsol": 0.3}, "growth_of_its_distance_from_the_valence_band_meV_per_GPa": {"HSE06": -5, "DD-r²SCAN": -6, "HSEsol": -4}, "growth_of_its_distance_from_the_conduction_band_meV_per_GPa": {"HSE06": 58, "DD-r²SCAN": 58, "HSEsol": 56}}], "agreement_of_the_methods": "Each of the defect's volumes and slopes has 3 to 4 methods. Of the 9 that aren't close to zero, they agree on every sign, and their range is a median 12% of the largest size. They agree on the order of the charges' volumes.", "series_in_HSE06": {"hydrostatic_pressure": {"volume_change_%": [-1.5, 0.0, 1.5], "pressure_GPa": [3.84, 0.0, -3.49], "band_gap_eV": [4.052, 3.854, 3.665], "charge_0": {"change_in_formation_energy_meV": [-95, 0, 86], "mean_distance_from_Si_to_its_6_nearest_O_Å": [1.792, 1.801, 1.81], "mean_distance_from_Al_to_its_6_nearest_O_Å": [1.889, 1.899, 1.909]}, "charge_-1": {"change_in_formation_energy_meV": [-112, 0, 104], "mean_distance_from_Si_to_its_6_nearest_O_Å": [1.801, 1.81, 1.818], "mean_distance_from_Al_to_its_6_nearest_O_Å": [1.892, 1.903, 1.913]}, "(0/-1)_between_different_centres_above_the_valence_band_eV": [0.371, 0.388, 0.406]}, "biaxial_strain_on_(0 0 1)": {"strain_%": [-2.0, -1.0, 0.0, 1.0, 2.0], "stress_GPa": [-8.97, -4.23, 0.0, 3.73, 6.98], "volume_change_per_unit_strain": 1.39, "band_gap_eV": [4.126, 3.977, 3.854, 3.756, 3.685], "rise_of_the_valence_top_beyond_its_mean_slope_meV": [-15, -4, 0, -4, -15], "charge_0": {"change_in_formation_energy_meV": [-120, -55, 0, 43, 71], "mean_distance_from_Si_to_its_6_nearest_O_Å": [1.786, 1.794, 1.801, 1.809, 1.82], "mean_distance_from_Al_to_its_6_nearest_O_Å": [1.884, 1.891, 1.899, 1.905, 1.911]}, "charge_-1": {"change_in_formation_energy_meV": [-148, -70, 0, 63, 117], "mean_distance_from_Si_to_its_6_nearest_O_Å": [1.796, 1.803, 1.81, 1.816, 1.823], "mean_distance_from_Al_to_its_6_nearest_O_Å": [1.888, 1.895, 1.903, 1.91, 1.916]}, "(0/-1)_between_different_centres_above_the_valence_band_eV": [0.36, 0.373, 0.388, 0.408, 0.434]}, "uniaxial_stress_along_[1 0 0]": {"strain_%": [-1.0, 0.0, 1.0], "stress_GPa": [-2.19, 0.0, 2.19], "volume_change_per_unit_strain": 0.38, "band_gap_eV": [3.891, 3.854, 3.829], "rise_of_the_valence_top_beyond_its_mean_slope_meV": [-7, 0, -6], "charge_0": {"change_in_formation_energy_meV": [-14, 0, 14], "mean_distance_from_Si_to_its_6_nearest_O_Å": [1.799, 1.801, 1.803], "mean_distance_from_Al_to_its_6_nearest_O_Å": [1.897, 1.899, 1.901]}, "charge_-1": {"change_in_formation_energy_meV": [-11, 0, 25], "mean_distance_from_Si_to_its_6_nearest_O_Å": [1.808, 1.81, 1.812], "mean_distance_from_Al_to_its_6_nearest_O_Å": [1.901, 1.903, 1.905]}, "(0/-1)_between_different_centres_above_the_valence_band_eV": [0.391, 0.388, 0.4]}}, "run_times": ["HSE06 relaxation and search for lower states of the perfect supercell, in the DFT code (144 atoms): 21 s on one H200.", "HSE06 relaxation and search for lower states, in the DFT code, 2 runs (144 atoms): 25 to 29 s each on one H100.", "HSE06 relaxations and searches for lower states under strain of the perfect supercell, in the DFT code, 2 runs (144 atoms): 35 to 42 s each on one H200.", "HSE06 relaxations and searches for lower states under strain of the perfect supercell, in the DFT code (144 atoms): 75 s on one H100.", "HSE06 relaxations and searches for lower states under strain, in the DFT code, 2 runs (144 atoms): 146 to 169 s each on one H100.", "DD-r²SCAN relaxation and search for lower states of the perfect supercell, in the DFT code (144 atoms): 28 s on one H200.", "DD-r²SCAN relaxation and search for lower states, in the DFT code, 2 runs (144 atoms): 33 to 36 s each on one H100.", "r²SCAN relaxation and search for lower states of the perfect supercell, in the DFT code (144 atoms): 155 s on 8 vCPUs (Intel Xeon).", "r²SCAN relaxation and search for lower states, in the DFT code, 2 runs (144 atoms): 138 to 251 s each on 8 vCPUs (AMD EPYC 9755).", "HSEsol relaxation and search for lower states of the perfect supercell, in the DFT code (144 atoms): 31 s on one H200.", "HSEsol relaxation and search for lower states, in the DFT code, 2 runs (144 atoms): 35 to 70 s each on one H100."]}